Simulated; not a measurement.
{"series": "Adsorption of NHx on hydroxylated bixbyite Y₂O₃(111), with 3.1 bridging OH per nm²", "what_changes": "the number of H", "about": "These values are gathered from the members' own records, and the series may have further members that aren't given here. A pair of members is compared in the methods that have both. The methods disagree on it if two put it in opposite orders, each by more than any stated margin, and it's otherwise too close to tell if one is within that margin. Signs are counted likewise. A percentage is null where the mean size is within the margin. Agreement between methods doesn't show that they're right.", "quantities": [{"quantity": "adsorption energy, in eV", "methods_and_checks": ["Plane-wave PAW DFT, with one adsorbate in a periodic slab's cell. A learned potential proposed the poses, r²SCAN+rVV10 relaxed the best, and the other functionals took its lowest structure, which they relaxed again on metals and left as it was elsewhere, so another form may be lower in them. Each value is for the lowest structure found in which the adsorbate stays whole, counted from the clean slab and the free adsorbate, and is negative for binding. A member that reacted in every start, or in effect in its lowest structure, is missing. Reactions weren't searched for and no barrier was calculated, so a member with no remark on a lower product may be only metastable too. Members can also differ in their cell, as each one's coverage shows, and unlike surfaces in their slab's thickness and in how fully they're ended."], "members": [{"member": "N", "note": "0.5 per nm²; N bonded to the surface's Y at 2.35 Å, with 1 Y–O bond of the slab opened, reaching below the outermost atoms; its class is unchecked against measurements", "r²SCAN+rVV10": -1.97, "rev-vdW-DF2": -2.24, "RPBE-D3": -1.95, "HSE06-D3": -2.06, "ωB97M-V": -1.85}, {"member": "NH2", "note": "0.5 per nm²; N bonded to the surface's Y at 2.49 Å; its class is unchecked against measurements", "r²SCAN+rVV10": -0.84, "rev-vdW-DF2": -0.91, "RPBE-D3": -0.82, "HSE06-D3": -0.73, "ωB97M-V": -0.65}, {"member": "NH3", "note": "0.5 per nm²; N bonded to the surface's Y at 2.53 Å, hydrogen-bonded, with 1 Y–O bond of the slab opened; its class is unchecked against measurements", "r²SCAN+rVV10": -0.85, "rev-vdW-DF2": -0.79, "RPBE-D3": -0.77, "HSE06-D3": -0.92, "ωB97M-V": -0.84}], "agreement": {"margin": 0.05, "all methods": {"on_each_member's_sign": {"agree": 3, "disagree": 0}, "on_each_pair's_order": {"agree": 2, "disagree": 1}}, "rev-vdW-DF2 against r²SCAN+rVV10": {"on_each_member's_sign": {"agree": 3, "disagree": 0}, "on_each_pair's_order": {"agree": 2, "disagree": 0, "too_close_to_tell": 1}, "mean_difference": -0.0933, "mean_absolute_difference_as_percent_of_the_mean_size": 10.9, "mean_absolute_difference_in_changes_between_members_as_percent_of_their_mean_size": 29.2}, "RPBE-D3 against r²SCAN+rVV10": {"on_each_member's_sign": {"agree": 3, "disagree": 0}, "on_each_pair's_order": {"agree": 2, "disagree": 0, "too_close_to_tell": 1}, "mean_difference": 0.04, "mean_absolute_difference_as_percent_of_the_mean_size": 3.3, "mean_absolute_difference_in_changes_between_members_as_percent_of_their_mean_size": 5.3}, "HSE06-D3 against r²SCAN+rVV10": {"on_each_member's_sign": {"agree": 3, "disagree": 0}, "on_each_pair's_order": {"agree": 2, "disagree": 0, "too_close_to_tell": 1}, "mean_difference": -0.0167, "mean_absolute_difference_as_percent_of_the_mean_size": 7.4, "mean_absolute_difference_in_changes_between_members_as_percent_of_their_mean_size": 17.7}, "ωB97M-V against r²SCAN+rVV10": {"on_each_member's_sign": {"agree": 3, "disagree": 0}, "on_each_pair's_order": {"agree": 2, "disagree": 0, "too_close_to_tell": 1}, "mean_difference": 0.107, "mean_absolute_difference_as_percent_of_the_mean_size": 8.7, "mean_absolute_difference_in_changes_between_members_as_percent_of_their_mean_size": 15.9}}}]}